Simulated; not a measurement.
{"formula": "AcIF2", "space_group": "P-3m1", "property": "Bader charges", "method": {"name": "r²SCAN+rVV10, with Bader's analysis of the density", "program": "our DFT code", "known_error": "In our tests on over 100 crystals, our DFT code's and VASP's mean charges of an element differed by 0.01 e in the median, and by about 0.3 e at most, in perchlorates, where our DFT code's match a calculation with all the electrons."}, "notes": ["A Bader charge is not an oxidation state: in a salt it's usually smaller, and in an alloy it also counts how the atoms share the space.", "Our own script averages the atoms' charges, and gives any maximum of the density on a bond between two like atoms of a non-metal or metalloid to those atoms.", "The values leave out spin–orbit coupling.", "The remaining notes are on the crystal's structure and ground state.", "The gap of a halide in r²SCAN+rVV10 is typically 25 to 35% too narrow, by our tests.", "With spin–orbit coupling a gap in r²SCAN+rVV10 is usually too narrow, so it needn't be nearer the real one than the gap without."], "values": {"mean_charges_e": {"Ac": 2.36, "I": -0.68, "F": -0.84}, "mean_basin_volumes_Å3": {"Ac": 21.3, "I": 48.2, "F": 13.0}}, "structure": {"cell": {"a": 4.344, "c": 11.736}, "sites": [["Ac", "2d", "1/3", "2/3", 0.1545], ["I", "2d", "1/3", "2/3", 0.6469], ["F", "2c", 0, 0, 0.1358], ["F", "2d", "1/3", "2/3", 0.941]], "relaxed_in": "r²SCAN+rVV10", "starting_structure": "a guess, made by putting other elements into another crystal's structure, and relaxing or resizing it with learned potentials"}, "ground_state": {"method": "r²SCAN+rVV10", "program": "our DFT code", "energy_above_hull_meV_per_atom": 0, "magnetic_order": "none"}, "run_times": {"this_property": ["Our DFT code, r²SCAN+rVV10 single point with Bader charges (8 atoms, 243 k-points): 53 s on 4 vCPUs (Intel Xeon)."]}}